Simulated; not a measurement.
{"formula": "YAu2(SO4)4", "space_group": "C2/m", "property": "Bader charges", "method": {"name": "r²SCAN, with Bader's analysis of the density", "program": "our DFT code", "known_error": "In our tests on over 100 crystals, our DFT code's and VASP's mean charges of an element differed by 0.01 e in the median, and by about 0.3 e at most, in perchlorates, where our DFT code's match a calculation with all the electrons."}, "notes": ["Sites are numbered by element in the order of the structure's list, and are given only where an element's atoms differ by 0.05 e or more.", "A Bader charge is not an oxidation state: in a salt it's usually smaller, and in an alloy it also counts how the atoms share the space.", "Our own script averages the atoms' charges, and gives any maximum of the density on a bond between two like atoms of a non-metal or metalloid to those atoms.", "The values leave out spin–orbit coupling.", "The remaining notes are on the crystal's structure and ground state.", "r²SCAN can choose the wrong magnetic order, or give one to a crystal that really has none."], "caution": "The crystal's structure or ground state is in some doubt; see the notes after the results.", "structure": {"cell": {"a": 8.845, "b": 8.86, "c": 8.578, "beta": 108.41}, "sites": [["Y", "2a", 0, 0, 0], ["Au", "2c", 0, 0, 0.5], ["Au", "2d", 0, 0.5, 0.5], ["S", "8j", 0.1724, 0.2509, 0.7435], ["O", "8j", 0.0238, 0.3496, 0.6801], ["O", "8j", 0.1409, 0.1581, 0.8699], ["O", "8j", 0.1873, 0.1582, 0.605], ["O", "8j", 0.1863, 0.1548, 0.1968]], "relaxed_in": "r²SCAN", "starting_structure": "a guess, made by putting other elements into another crystal's structure, and relaxing or resizing it with learned potentials"}, "values": {"mean_charges_e": {"Y": 2.47, "Au": 1.18, "S": 4.08, "O": -1.32}, "charges_of_unlike_sites_e": {"Au1": 1.03, "Au2": 1.33, "O1": -1.19, "O2": -1.41, "O3": -1.28, "O4": -1.42}, "mean_basin_volumes_Å3": {"Y": 12.7, "Au": 20.0, "S": 3.5, "O": 14.5}}, "ground_state": {"method": "r²SCAN", "program": "our DFT code", "energy_above_hull_meV_per_atom": 16, "magnetic_order": "ferromagnetic", "kind_of_order_is_decided_in_this_method": false}, "notes_on_the_results": {"notes": ["The basins leave out 7% of the cell, where the density is under 0.001 electrons per bohr³.", "The remaining notes are on the crystal's structure and ground state.", "The magnetic order is undecided, since the lowest states are too close to rank with confidence.", "The gap depends on the order: in r²SCAN and on the same k-points, another state, with opposed spins and no net moment, has a gap that is 0.08 eV wider.", "Without a U, the gap in r²SCAN of a compound with moments on an open d shell can be several times too narrow."]}, "run_times": {"this_property": ["Our DFT code, r²SCAN single point with Bader charges (23 atoms, 144 k-points, spin-polarised): 48 s on 16 vCPUs (AMD EPYC)."]}}